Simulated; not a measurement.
{"material": "Pm-3n Nb₃Au(110) on R-3 ZnPtF₆(01-12)", "family": "metals on semiconductors and insulators", "design": {"substrate": "ZnPtF6", "film": "Nb3Au", "fit": 1}, "method": "One abrupt interface between two stoichiometric slabs in vacuum, at 0 K, with the film strained to the substrate. Indices are on the axes of each space group's standard setting. Each crystal was relaxed beforehand in r²SCAN+rVV10 in VASP. The learned potential PET-MAD ranked its faces and endings, and with D3 chose the arrangement, and but for magnetic metals and some other magnets set the film's thinning and inner displacements and each slab's far face, which DFT holds as they are. r²SCAN+rVV10 in our DFT code (PAW, 480 eV, dipole correction) relaxed up to 6 Å on each side of the interface, and the same atoms of each slab alone, for up to three pairs of endings. The values are those of the pair with the highest work of separation less the cost of its two cuts, which is the potential's less what the bare slabs gain in DFT. Band edges are those of the unstrained bulk crystals in HSE06, plus any spin–orbit shift from r²SCAN in VASP, lined up by the atoms' potentials in each slab's middle, and followed to the interface along any field there.", "check_against_measurements": {"summary": "The barriers were compared with published measurements on 249 pairs, whatever face was measured and with a pair's two barriers related by its measured gap, and were 0.45 eV off for electrons and 0.53 for holes (root mean square), with the largest misses on wide gaps. Their differences between two substrates under one metal beat predicting none, though for electrons only narrowly without the gaps of over 5 eV, but those between two metals on one substrate didn't: they were 0.44 eV off against 0.38, though 70% of those measured at 0.2 eV or more had the right sign. The works were compared with those of 62 pairs, mostly from liquid drops on ceramics or glass and then raised by 28% (the median by which the solid metals' calculated surface energies exceed their liquids' measured surface tensions), and were 0.76 J/m² too high on average, most of all on nitrides, SiC and diamond, and their differences were worse than predicting none (1.04 against 0.54 J/m²). The dipole is unchecked. Where two metals' barriers were calculated to differ by 0.65 eV or more, the measured difference was typically a third of that, so a ranking of metals is the calculation's, and may not hold in real contacts. The 25 electron barriers that were calculated at 0.6 eV or less, with 1.5 eV or more for holes, were 0.5 eV too low on average. About a fifth of the library was added after this comparison: most of its magnets, ordered alloys and semimetals, every crystal of over 24 atoms, and those with Pr, Nd or a noble gas. Eleven electron barriers with those metals, seven of them Cr's, were then 0.77 eV off, or 0.43 without Cr on BN, which was 2.2 eV too low. Three more were stopped unfinished.", "properties": {"electron barrier": {"bar": "missed, with an error in a change of substrate of 0.63 eV, against a bar of 0.40 and 1.31 for predicting no change", "least_change_taken_as_resolved": "0.65 eV"}, "hole barrier": {"bar": "missed, with an error in a change of substrate of 0.80 eV, against a bar of 0.40 and 1.71 for predicting no change", "least_change_taken_as_resolved": "0.8 eV"}}, "failed": {"a barrier's change between two metals on one substrate": "an error of 0.44 eV, against a bar of 0.40 and 0.38 for predicting no change", "work of separation": "an error in a change of 1.04 J/m², against a bar of 0.45 and 0.54 for predicting no change"}}, "known_limit": "Against measurements of liquid metals on crystals with a gap, this method's works of separation did worse than predicting no change. They are those of ideal, clean faces, and can be many times the measured ones, above all on diamond, SiC and nitrides. Our DFT code often warns that a k-mesh, which is shifted off Γ, lacks the crystal's symmetry. For 107 bulk crystals with that warning, the HSE06 gaps were within 0.1 eV of VASP's. Its effect on the slabs is untested.", "warnings": ["Nothing tests how far the two crystals would react in time, or whether this interface could be grown. Other faces, endings or oxygen contents can give very different values."], "caution": "Some of these results are doubtful; see the notes after them.", "substrate": {"formula": "ZnPtF6", "space_group": "R-3", "lattice_lengths_A": [4.885, 4.885, 13.763], "face": "(01-12)", "cells_in_the_ending": 1, "outer_planes_before_relaxing": "F, F₂ at 1.2 Å, ZnPt at 1.8 Å, F₂ at 2.4 Å (the cut goes through a plane of F₂, and leaves it partly filled, with F)", "on_the_relaxed_bare_face": "each element's outermost atom lies at a depth of 0.0 Å for F, 1.7 Å for Pt and 1.9 Å for Zn", "hse06_gap_eV": 4.27, "r2scan_rvv10_gap_without_spin_orbit_coupling_eV": 2.73, "spin_orbit_coupling_included": true, "bare_ionisation_energy_eV": 10.17, "bare_electron_affinity_eV": 5.9}, "film": {"formula": "Nb3Au", "space_group": "Pm-3n", "lattice_lengths_A": [5.203, 5.203, 5.203], "face": "(110)", "cells_in_the_ending": 1, "outer_planes_before_relaxing": "Au, Nb₂ at 0.9 Å, Nb₂ at 1.8 Å, Nb₂ at 2.8 Å (the cut goes through a plane of Au₂, and leaves it partly filled, with Au)", "on_the_relaxed_bare_face": "each element's outermost atom lies at a depth of 0.0 Å for Au and 0.7 Å for Nb", "note": "The lattice lengths are the unstrained crystal's, and the bare levels the strained film's.", "bare_work_function_eV": 4.35}, "fit": "2 cells of Nb₃Au(110) on 3 of ZnPtF₆(01-12), with [001] along [01-1-1], in 78.9 Å² and 184 atoms; the film is strained by +3.5% and −0.4% in the plane and −1.1% along its normal", "values": {"electron_barrier_eV": 1.14, "hole_barrier_eV": 3.12, "work_of_separation_J_per_m2": 4.41, "shortest_distance_across_A": 2.05, "interface_dipole_eV": -2.69}, "standard_errors": {}, "definitions": {"electron_barrier_eV": "The substrate's conduction edge less the Fermi level.", "hole_barrier_eV": "The Fermi level less the substrate's valence edge.", "work_of_separation_J_per_m2": "The energy to part the interface into two relaxed slabs, with the film still strained.", "shortest_distance_across_A": "The shortest distance between an atom of the substrate and one of the film.", "interface_dipole_eV": "How far joining raises the film's levels against the substrate's, from where a common vacuum level puts them."}, "search": ["the learned potential PET-MAD, with D3's dispersion, relaxed 32 placings of 3 pairs of endings, and has a work of separation of 4.40 J/m² for this one", "ZnPtF₆ ends, before relaxing and in one cell of its face, in F, F₂ at 1.2 Å, ZnPt at 1.8 Å, F₂ at 2.4 Å (the cut goes through a plane of F₂, and leaves it partly filled, with F)", "Nb₃Au ends, before relaxing and in one cell of its face, in Au, Nb₂ at 0.9 Å, Nb₂ at 1.8 Å, Nb₂ at 2.8 Å (the cut goes through a plane of Au₂, and leaves it partly filled, with Au)"], "other_endings": ["in the same DFT with Nb₃Au ending in Nb₂, Au₂ at 0.9 Å, Nb₂ at 1.8 Å, Nb₂ at 2.8 Å, which ranks 1.09 J/m² behind: electron barrier 0.76 eV, hole barrier 3.51 eV, dipole −2.65 eV and work of separation 3.21 J/m², with a bare work function of 4.01 eV for Nb₃Au and Nb–F nearest across (its joined cell's furthest atom, of F, moved 2.48 Å; less sure, for a rearranged joined cell and the start of a reaction or of mixing)"], "bonding": "shortest distance across 2.05 Å (Nb–F, the film's atom first); contacts within 1.17 times their covalent radii and 0.7 Å of both atoms' shortest: Nb–F 25.3 per nm² at 2.05–2.51 Å, Nb–Pt 5.1 per nm² at 2.46–2.85 Å, Au–Pt 3.8 per nm² at 2.53–2.68 Å", "structure": {"cell_A": [[0.0, 5.385, 0.0], [-14.654, 0.0, 0.0], [0.0, 0.0, 46.08]], "symbols": "F F F Zn Pt F F F F F F Zn Pt F F F F F F Zn Pt F F F F F F Zn Pt F F F F F F Zn Pt F F F F F F Zn Pt F F F F F F Zn Pt F F F F F F Zn Pt F F F F F F Zn Pt F F F F F F Zn Pt F F F F F F Zn Pt F F F F F F Zn Pt F F F F F F Zn Pt F F F F F F Zn Pt F F F F F F Zn Pt F F F Au Nb Nb Nb Nb Nb Nb Au Au Nb Nb Nb Nb Nb Nb Au Au Nb Nb Nb Nb Nb Nb Au Au Nb Nb Nb Nb Nb Nb Au Au Nb Nb Nb Nb Nb Nb Au Au Nb Nb Nb Nb Nb Nb Au Au Nb Nb Nb Nb Nb Nb Au Au Nb Nb Nb Nb Nb Nb Au", "substrate_atoms": 120, "positions_from_the_learned_potential_A": [[-6.6, 4.91, 6.76], [-8.9, 0.3, 7.93], [-8.19, 3.0, 7.91], [-9.69, 1.94, 8.67], [-7.33, 4.66, 8.48], [-6.49, 0.95, 9.04], [-5.76, 3.64, 9.01], [-8.09, 4.38, 10.3], [-8.92, 1.69, 10.45], [-6.44, 2.42, 11.58], [-5.68, 5.15, 11.6], [-7.34, 4.13, 12.15], [-9.76, 1.43, 12.2], [-8.97, 3.12, 12.76], [-8.18, 0.46, 12.77], [-5.68, 1.19, 13.95], [-6.54, 3.89, 14.01], [-8.92, 4.62, 15.19], [-8.12, 1.96, 15.21], [-9.77, 0.95, 15.78], [-7.33, 3.65, 15.78], [-6.53, 5.33, 16.36], [-5.74, 2.68, 16.37], [-8.12, 3.4, 17.55], [-8.98, 0.72, 17.62], [-6.47, 1.45, 18.8], [-5.68, 4.18, 18.81], [-7.31, 3.11, 19.51], [-9.78, 0.45, 19.34], [-8.93, 2.04, 20.02], [-8.23, 4.83, 19.96], [-5.37, 0.19, 21.24], [-6.77, 2.82, 21.36], [-8.95, 3.26, 22.98], [-7.94, 0.65, 22.05], [-9.51, 5.06, 22.58], [-7.31, 2.08, 23.41], [-8.05, 4.83, 24.56], [-5.85, 0.59, 23.61], [-9.38, 1.22, 25.96], [-1.72, 4.91, 6.76], [-4.01, 0.3, 7.93], [-3.3, 3.0, 7.91], [-4.81, 1.94, 8.67], [-2.44, 4.66, 8.48], [-1.6, 0.95, 9.04], [-0.87, 3.64, 9.01], [-3.21, 4.38, 10.3], [-4.04, 1.69, 10.45], [-1.56, 2.42, 11.58], [-0.8, 5.15, 11.6], [-2.45, 4.13, 12.15], [-4.88, 1.43, 12.2], [-4.09, 3.12, 12.76], [-3.3, 0.46, 12.77], [-0.79, 1.19, 13.95], [-1.65, 3.89, 14.01], [-4.03, 4.62, 15.19], [-3.24, 1.96, 15.21], [-4.88, 0.95, 15.78], [-2.44, 3.65, 15.78], [-1.64, 5.33, 16.36], [-0.85, 2.68, 16.37], [-3.23, 3.4, 17.55], [-4.09, 0.72, 17.62], [-1.59, 1.45, 18.8], [-0.8, 4.18, 18.81], [-2.41, 3.14, 19.28], [-4.85, 0.49, 19.39], [-3.96, 2.13, 20.06], [-3.23, 4.86, 20.0], [-0.78, 0.47, 21.17], [-2.06, 3.76, 22.07], [-4.57, 3.55, 23.17], [-3.04, 1.02, 23.14], [-3.66, 4.95, 22.16], [-3.14, 2.65, 24.66], [-0.83, 4.35, 24.51], [-0.58, 1.41, 24.37], [-4.37, 0.2, 25.47], [-11.49, 4.91, 6.76], [-13.78, 0.3, 7.93], [-13.07, 3.0, 7.91], [-14.57, 1.94, 8.67], [-12.21, 4.66, 8.48], [-11.37, 0.95, 9.04], [-10.64, 3.64, 9.01], [-12.98, 4.38, 10.3], [-13.81, 1.69, 10.45], [-11.33, 2.42, 11.58], [-10.57, 5.15, 11.6], [-12.22, 4.13, 12.15], [-14.65, 1.43, 12.2], [-13.86, 3.12, 12.76], [-13.06, 0.46, 12.77], [-10.56, 1.19, 13.95], [-11.42, 3.89, 14.01], [-13.8, 4.62, 15.19], [-13.01, 1.96, 15.21], [-14.65, 0.95, 15.78], [-12.21, 3.65, 15.78], [-11.41, 5.33, 16.36], [-10.62, 2.68, 16.37], [-13.0, 3.4, 17.55], [-13.86, 0.72, 17.62], [-11.36, 1.45, 18.8], [-10.57, 4.18, 18.81], [-12.18, 3.18, 19.4], [-0.02, 0.5, 19.35], [-13.88, 2.19, 19.83], [-13.16, 4.88, 20.06], [-10.63, 0.12, 21.08], [-11.42, 2.85, 21.24], [-14.01, 2.69, 22.45], [-13.43, 5.07, 23.56], [-0.26, 4.37, 22.32], [-12.22, 1.98, 22.96], [-10.23, 3.7, 25.1], [-10.47, 1.11, 23.54], [-11.98, 0.12, 25.66], [-1.92, 0.15, 39.32], [-9.94, 2.85, 38.58], [-12.1, 0.17, 38.52], [-0.01, 1.51, 37.62], [-0.01, 4.21, 37.61], [-11.89, 2.86, 37.01], [-10.2, 0.17, 36.81], [-12.84, 0.17, 35.84], [-1.88, 2.86, 35.86], [-13.71, 2.86, 35.06], [-0.97, 0.17, 35.02], [-11.01, 1.52, 34.08], [-11.01, 4.21, 34.08], [-0.93, 2.86, 33.16], [-13.75, 0.17, 33.16], [-1.85, 0.17, 32.26], [-12.84, 2.86, 32.26], [-10.08, 2.86, 31.36], [-11.93, 0.17, 31.36], [-0.02, 1.49, 30.47], [-0.04, 4.18, 30.5], [-11.97, 2.81, 29.55], [-10.05, 0.21, 29.47], [-12.95, 0.1, 28.64], [-1.85, 2.84, 28.66], [-13.85, 2.8, 27.83], [-0.97, 0.15, 27.7], [-11.08, 1.49, 27.15], [-11.1, 4.12, 27.07], [-1.0, 2.77, 25.92], [-14.07, 0.19, 25.51], [-12.88, 2.81, 25.27], [-9.25, 0.15, 39.32], [-2.61, 2.85, 38.58], [-4.77, 0.17, 38.52], [-7.34, 1.51, 37.62], [-7.34, 4.21, 37.61], [-4.57, 2.86, 37.01], [-2.88, 0.17, 36.81], [-5.51, 0.17, 35.84], [-9.21, 2.86, 35.86], [-6.38, 2.86, 35.06], [-8.29, 0.17, 35.02], [-3.68, 1.52, 34.08], [-3.68, 4.21, 34.08], [-8.26, 2.86, 33.16], [-6.42, 0.17, 33.16], [-9.17, 0.17, 32.26], [-5.51, 2.86, 32.26], [-2.75, 2.86, 31.36], [-4.6, 0.17, 31.36], [-7.33, 1.53, 30.41], [-7.31, 4.23, 30.44], [-4.64, 2.89, 29.5], [-2.75, 0.12, 29.53], [-5.54, 0.21, 28.52], [-9.13, 2.92, 28.63], [-6.52, 2.95, 27.7], [-8.24, 0.24, 27.62], [-3.55, 1.49, 26.93], [-3.61, 4.14, 26.89], [-8.38, 3.08, 25.61], [-6.46, 0.33, 25.62], [-5.68, 3.12, 25.23]], "relaxed_positions_A": [[-6.6, 4.91, 6.76], [-8.9, 0.3, 7.93], [-8.19, 3.0, 7.91], [-9.69, 1.94, 8.67], [-7.33, 4.66, 8.48], [-6.49, 0.95, 9.04], [-5.76, 3.64, 9.01], [-8.09, 4.38, 10.3], [-8.92, 1.69, 10.45], [-6.44, 2.42, 11.58], [-5.68, 5.15, 11.6], [-7.34, 4.13, 12.15], [-9.76, 1.43, 12.2], [-8.97, 3.12, 12.76], [-8.18, 0.46, 12.77], [-5.68, 1.19, 13.95], [-6.54, 3.89, 14.01], [-8.92, 4.62, 15.19], [-8.12, 1.96, 15.21], [-9.77, 0.95, 15.78], [-7.33, 3.65, 15.78], [-6.53, 5.33, 16.36], [-5.74, 2.68, 16.37], [-8.12, 3.4, 17.55], [-8.98, 0.72, 17.62], [-6.47, 1.45, 18.8], [-5.68, 4.18, 18.81], [-7.3, 3.12, 19.55], [-9.79, 0.47, 19.35], [-9.02, 2.15, 19.91], [-8.22, 4.84, 19.88], [-5.46, 0.15, 21.19], [-6.81, 2.81, 21.38], [-8.97, 3.25, 23.17], [-8.18, 0.48, 22.11], [-9.72, 4.93, 22.59], [-7.38, 1.98, 23.42], [-8.15, 4.86, 24.92], [-6.07, 0.45, 23.67], [-9.48, 1.21, 25.88], [-1.72, 4.91, 6.76], [-4.01, 0.3, 7.93], [-3.3, 3.0, 7.91], [-4.81, 1.94, 8.67], [-2.44, 4.66, 8.48], [-1.6, 0.95, 9.04], [-0.87, 3.64, 9.01], [-3.21, 4.38, 10.3], [-4.04, 1.69, 10.45], [-1.56, 2.42, 11.58], [-0.8, 5.15, 11.6], [-2.45, 4.13, 12.15], [-4.88, 1.43, 12.2], [-4.09, 3.12, 12.76], [-3.3, 0.46, 12.77], [-0.79, 1.19, 13.95], [-1.65, 3.89, 14.01], [-4.03, 4.62, 15.19], [-3.24, 1.96, 15.21], [-4.88, 0.95, 15.78], [-2.44, 3.65, 15.78], [-1.64, 5.33, 16.36], [-0.85, 2.68, 16.37], [-3.23, 3.4, 17.55], [-4.09, 0.72, 17.62], [-1.59, 1.45, 18.8], [-0.8, 4.18, 18.81], [-2.38, 3.14, 19.45], [-4.89, 0.48, 19.37], [-4.05, 2.15, 19.96], [-3.31, 4.9, 20.02], [-0.73, 0.43, 21.18], [-1.88, 3.45, 21.44], [-4.3, 3.1, 22.74], [-2.83, 0.64, 23.04], [-3.81, 4.78, 22.1], [-3.18, 2.55, 24.55], [-0.79, 4.25, 24.42], [-0.58, 1.42, 24.35], [-4.3, 0.14, 25.36], [-11.49, 4.91, 6.76], [-13.78, 0.3, 7.93], [-13.07, 3.0, 7.91], [-14.57, 1.94, 8.67], [-12.21, 4.66, 8.48], [-11.37, 0.95, 9.04], [-10.64, 3.64, 9.01], [-12.98, 4.38, 10.3], [-13.81, 1.69, 10.45], [-11.33, 2.42, 11.58], [-10.57, 5.15, 11.6], [-12.22, 4.13, 12.15], [-14.65, 1.43, 12.2], [-13.86, 3.12, 12.76], [-13.06, 0.46, 12.77], [-10.56, 1.19, 13.95], [-11.42, 3.89, 14.01], [-13.8, 4.62, 15.19], [-13.01, 1.96, 15.21], [-14.65, 0.95, 15.78], [-12.21, 3.65, 15.78], [-11.41, 5.33, 16.36], [-10.62, 2.68, 16.37], [-13.0, 3.4, 17.55], [-13.86, 0.72, 17.62], [-11.36, 1.45, 18.8], [-10.57, 4.18, 18.81], [-12.15, 3.17, 19.44], [0.0, 0.49, 19.37], [-13.87, 2.19, 19.86], [-13.13, 4.87, 20.05], [-10.72, 0.14, 21.04], [-11.36, 2.88, 21.19], [-13.88, 2.79, 22.33], [-13.53, 5.15, 23.43], [-0.37, 4.3, 22.35], [-12.15, 2.1, 23.0], [-10.24, 3.63, 25.36], [-10.52, 1.06, 23.57], [-11.87, 0.11, 25.54], [-2.06, 0.19, 39.34], [-10.08, 2.88, 38.6], [-12.24, 0.2, 38.54], [-0.15, 1.55, 37.63], [-0.15, 4.24, 37.63], [-12.03, 2.89, 37.02], [-10.34, 0.2, 36.83], [-12.98, 0.2, 35.86], [-2.02, 2.89, 35.87], [-13.85, 2.89, 35.08], [-1.1, 0.2, 35.03], [-11.14, 1.55, 34.1], [-11.15, 4.24, 34.1], [-1.07, 2.89, 33.17], [-13.88, 0.2, 33.18], [-1.99, 0.2, 32.28], [-12.97, 2.89, 32.27], [-10.22, 2.89, 31.38], [-12.07, 0.2, 31.38], [-0.17, 1.53, 30.54], [-0.17, 4.22, 30.51], [-12.09, 2.91, 29.55], [-10.15, 0.26, 29.46], [-13.11, 0.23, 28.63], [-1.95, 2.8, 28.68], [-13.95, 2.92, 27.85], [-1.06, 0.11, 27.62], [-11.16, 1.47, 27.14], [-11.28, 4.17, 27.14], [-1.13, 2.75, 25.9], [-13.97, 0.18, 25.4], [-12.94, 2.82, 25.29], [-9.39, 0.19, 39.34], [-2.75, 2.88, 38.6], [-4.91, 0.2, 38.54], [-7.47, 1.55, 37.63], [-7.47, 4.24, 37.63], [-4.71, 2.89, 37.02], [-3.01, 0.2, 36.83], [-5.65, 0.2, 35.86], [-9.35, 2.89, 35.87], [-6.52, 2.89, 35.08], [-8.43, 0.2, 35.03], [-3.82, 1.55, 34.1], [-3.82, 4.24, 34.1], [-8.4, 2.89, 33.17], [-6.56, 0.2, 33.18], [-9.31, 0.2, 32.28], [-5.65, 2.89, 32.27], [-2.89, 2.89, 31.38], [-4.74, 0.2, 31.38], [-7.42, 1.53, 30.38], [-7.48, 4.23, 30.49], [-4.77, 2.84, 29.51], [-2.82, 0.09, 29.53], [-5.61, 0.12, 28.54], [-9.24, 2.95, 28.59], [-6.59, 2.88, 27.66], [-8.3, 0.25, 27.68], [-3.69, 1.49, 26.92], [-3.64, 4.14, 26.87], [-8.33, 2.92, 25.57], [-6.37, 0.25, 25.7], [-5.65, 3.01, 25.18]], "largest_force_eV_per_A": 0.072}, "notes_on_the_results": {"warnings": ["ZnPtF₆'s bare levels, and so the dipole, are those of its partly filled plane, and may be far from a real surface's. So may the line-up, where the crystals hardly bond.", "The joined cell has rearranged, moving an atom of F in ZnPtF₆ by 2.7 Å, and another search could end elsewhere.", "The crystals have begun to react or mix, and the values include that. These atoms have lost at least half of their shortest bonds to their own crystal, and are bonded to the other: 6 F of ZnPtF₆ (from Pt to Nb), 3 F of ZnPtF₆ (from Zn to Nb), 1 Pt of ZnPtF₆ (from F to Nb) and 1 Pt of ZnPtF₆ (from F to Au)."]}, "run_times": ["structure search with the learned potential PET-MAD and D3 (184 atoms): 751 s on 16 vCPUs (AMD EPYC).", "r²SCAN+rVV10 potentials and edges of a bulk crystal in our DFT code (8 atoms): 7 s on 16 vCPUs (AMD EPYC).", "HSE06 band edges of a bulk crystal in our DFT code (8 atoms): 16 s on 16 vCPUs (Intel Xeon).", "r²SCAN+rVV10 relaxation of a slab in our DFT code, 6 runs (64 to 184 atoms): 167 to 3,635 s each on 16 vCPUs (Intel Xeon).", "r²SCAN+rVV10 single point of a slab in our DFT code, 5 runs (64 to 184 atoms): 50 to 1,045 s each on 16 vCPUs (Intel Xeon)."]}